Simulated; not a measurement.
{"formula": "Ca6N2Se3", "space_group": "R-3c", "property": "effective masses", "method": {"name": "r²SCAN without spin–orbit coupling or phonons, as the bare bands' conductivity masses, averaged over each edge's carriers at 300 K", "program": "The DFT code and BoltzTraP2 26.3.1", "known_error": "In our tests against HSE06 with spin–orbit coupling, r²SCAN's mean masses were 8% off for the electrons of 12 semiconductors and 13% off for the holes of nine, which were mostly too light."}, "notes": ["A carrier's mass is the harmonic mean over directions.", "The distance to the next band is the least at one k-point, among the states within 0.1 eV of the edge.", "The remaining notes are on the crystal's structure and ground state.", "The gap in r²SCAN is typically 20 to 30% too narrow, by our tests."], "values": {"electron_mass_mₑ": 0.33, "electron_masses_by_direction_mₑ": {"in the ab plane": 0.29, "along c": 0.43}, "electron_density_of_states_mass_mₑ": 0.31, "effective_density_of_conduction_states_at_300_K_per_cm3": 4.3e+18, "conduction_bottom_at": "Γ", "distance_to_the_next_conduction_band_eV": 0.21, "hole_mass_mₑ": 0.86, "hole_masses_by_direction_mₑ": {"in the ab plane": 2.2, "along c": 0.39}, "hole_density_of_states_mass_mₑ": 1.1, "effective_density_of_valence_states_at_300_K_per_cm3": 2.7e+19, "valence_top_at": "Γ", "distance_to_the_next_valence_band_eV": 0.44}, "structure": {"cell": {"a": 11.372, "c": 12.855}, "sites": [["Ca", "36f", 0.0219, 0.1667, 0.3822], ["N", "6a", 0, 0, 0.25], ["N", "6b", 0, 0, 0], ["Se", "18e", 0.3741, 0, 0.25]], "relaxed_in": "r²SCAN", "starting_structure": "a guess, made by putting other elements into another crystal's structure, and relaxing or resizing it with learned potentials"}, "ground_state": {"method": "r²SCAN", "program": "dft", "energy_above_hull_meV_per_atom": 0, "magnetic_order": "none"}, "run_times": {"this_property": ["r²SCAN single point with band energies, 6 runs (22 atoms, 3×3×3 k-mesh): from 13 s (bands at 23 k-points) to 41 s (bands at 320 k-points) on 16 vCPUs (AMD EPYC), summing to 2.8 min.", "BoltzTraP2, band interpolation and Boltzmann transport (22 atoms, 6 bands, 404 irreducible k-points): 8 s on 4 vCPUs (AMD EPYC).", "Together these used 45 vCPU-minutes."]}}